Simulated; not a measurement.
{"series": "Adsorption of MeOH on β-Ga₂O₃(010)", "what_changes": "how the surface is ended", "about": "These values are gathered from the members' own records, and the series may have further members that aren't given here. A pair of members is compared in the methods that have both. The methods disagree on it if two put it in opposite orders, each by more than any stated margin, and it's otherwise too close to tell if one is within that margin. Signs are counted likewise. A percentage is null where the mean size is within the margin. Agreement between methods doesn't show that they're right.", "quantities": [{"quantity": "adsorption energy, in eV", "methods_and_checks": ["Plane-wave PAW DFT, with one adsorbate in a periodic slab's cell. A learned potential proposed the poses, r²SCAN+rVV10 relaxed the best, and the other functionals took its lowest structure, which they relaxed again on metals and left as it was elsewhere, so another form may be lower in them. Each value is for the lowest structure found in which the adsorbate stays whole, counted from the clean slab and the free adsorbate, and is negative for binding. A member that reacted in every start, or in effect in its lowest structure, is missing. Reactions weren't searched for and no barrier was calculated, so a member with no remark on a lower product may be only metastable too. Members can also differ in their cell, as each one's coverage shows, and unlike surfaces in their slab's thickness and in how fully they're ended."], "members": [{"member": "bare β-Ga₂O₃(010)", "note": "0.7 per nm²; O bonded to the surface's Ga at 1.95 Å, hydrogen-bonded; counted from a metastable form of the clean slab", "r²SCAN+rVV10": -1.91, "rev-vdW-DF2": -1.7, "RPBE-D3": -1.5, "HSE06-D3": -1.82, "ωB97M-V": -1.85}, {"member": "fluorinated β-Ga₂O₃(010), with 2.9 terminal F and 8.7 bridging F per nm²", "note": "0.7 per nm²; O bonded to the surface's Ga at 1.96 Å, hydrogen-bonded; counted from a metastable form of the clean slab; its class is unchecked against measurements", "r²SCAN+rVV10": -1.85, "rev-vdW-DF2": -1.61, "RPBE-D3": -1.37, "HSE06-D3": -1.7, "ωB97M-V": -1.77}, {"member": "hydroxylated β-Ga₂O₃(010), with 5.8 terminal OH and 5.8 bridging OH per nm²", "note": "0.7 per nm²; O bonded to the surface's Ga at 2.13 Å, hydrogen-bonded; counted from a metastable form of the clean slab; its class is unchecked against measurements", "r²SCAN+rVV10": -1.1, "rev-vdW-DF2": -0.9, "RPBE-D3": -0.85, "HSE06-D3": -0.91, "ωB97M-V": -1.06}], "agreement": {"margin": 0.05, "all methods": {"on_each_member's_sign": {"agree": 3, "disagree": 0}, "on_each_pair's_order": {"agree": 3, "disagree": 0}}, "rev-vdW-DF2 against r²SCAN+rVV10": {"on_each_member's_sign": {"agree": 3, "disagree": 0}, "on_each_pair's_order": {"agree": 3, "disagree": 0}, "mean_difference": 0.217, "mean_absolute_difference_as_percent_of_the_mean_size": 13.4, "mean_absolute_difference_in_changes_between_members_as_percent_of_their_mean_size": 4.9}, "RPBE-D3 against r²SCAN+rVV10": {"on_each_member's_sign": {"agree": 3, "disagree": 0}, "on_each_pair's_order": {"agree": 3, "disagree": 0}, "mean_difference": 0.38, "mean_absolute_difference_as_percent_of_the_mean_size": 23.5, "mean_absolute_difference_in_changes_between_members_as_percent_of_their_mean_size": 28.4}, "HSE06-D3 against r²SCAN+rVV10": {"on_each_member's_sign": {"agree": 3, "disagree": 0}, "on_each_pair's_order": {"agree": 3, "disagree": 0}, "mean_difference": 0.143, "mean_absolute_difference_as_percent_of_the_mean_size": 8.8, "mean_absolute_difference_in_changes_between_members_as_percent_of_their_mean_size": 12.3}, "ωB97M-V against r²SCAN+rVV10": {"on_each_member's_sign": {"agree": 3, "disagree": 0}, "on_each_pair's_order": {"agree": 3, "disagree": 0}, "mean_difference": 0.06, "mean_absolute_difference_as_percent_of_the_mean_size": 3.7, "mean_absolute_difference_in_changes_between_members_as_percent_of_their_mean_size": 4.9}}}]}